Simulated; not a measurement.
{"formula": "TlAcW2O8", "space_group": "C2/c", "property": "band gap", "method": {"name": "HSE06, without phonons or spin–orbit coupling, but for the values that name the coupling", "program": "dft"}, "notes": ["HSE06's band edges were sought on its k-mesh, at points where the ground state's bands lie at or near their edges, and where its own levels pointed to a narrower gap. So a place that symmetry doesn't fix is usually taken from those bands, and is only rough.", "The change that spin–orbit coupling makes to the gap is from HSE06 made self-consistent with it.", "Coordinates of k are in the reciprocal axes of the conventional cell."], "structure": {"cell": {"a": 11.241, "b": 10.957, "c": 7.771, "beta": 130.76}, "sites": [["Tl", "4e", 0, 0.2177, 0.25], ["Ac", "4e", 0, 0.7787, 0.25], ["W", "8f", 0.1873, 0.5001, 0.7315], ["O", "8f", 0.0252, 0.3966, 0.9813], ["O", "8f", 0.1423, 0.0746, 0.6886], ["O", "8f", 0.1814, 0.4342, 0.4356], ["O", "8f", 0.2408, 0.1526, 0.1468]], "relaxed_in": "r²SCAN", "starting_structure": "a guess, made by putting other elements into another crystal's structure, and relaxing or resizing it with learned potentials"}, "values": {"band_gap_eV": 4.92, "gap_type": "indirect", "valence_top_at": "zone-boundary point k = (0, 1, 0)", "conduction_bottom_at": "near k = (0.82, 0, −0.72)", "least_direct_gap_eV": 5.02, "least_direct_gap_at": "zone-boundary point k = (0, 1, 0)", "band_gap_with_spin_orbit_eV": 4.81, "least_direct_gap_with_spin_orbit_eV": 4.87}, "ground_state": {"method": "r²SCAN", "program": "dft", "energy_above_hull_meV_per_atom": 0, "band_gap_eV": 4.07, "band_gap_with_spin_orbit_eV": 3.91, "magnetic_order": "none"}, "notes_on_the_results": {"notes": ["At their nearest, the two edges' k-points lie 0.24 Å⁻¹ apart."], "on_the_method": {"known_error": "In our tests on 35 oxides of early transition metals to which it gave over 4 eV, HSE06's gap was always wider than the measured one, mostly an edge of absorption, by 1.0 eV on average."}}, "run_times": {"this_property": ["HSE06 single point with band energies, 2 runs (24 atoms): 25 s (12 k-points, bands at 3 k-points) and 35 s (16 k-points, bands at 6 k-points) on 32 vCPUs (Intel Xeon).", "HSE06+SOC single point with band energies (24 atoms, 12 k-points, bands at 3 k-points): 9.9 min on 32 vCPUs (Intel Xeon).", "Together these used 5.8 vCPU-hours."]}}